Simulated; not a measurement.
{"formula": "GeO", "space_group": "Pbcm", "property": "dielectric response", "method": {"name": "r²SCAN perturbation theory for the field, and r²SCAN+rVV10 finite displacements for the vibrations, at 0 K", "program": "dft", "known_error": "In our tests against measurements, in r²SCAN, electronic permittivities of main-group and closed-shell compounds were typically 4% too high (65 crystals)."}, "notes": ["The indices and the reflectance, at normal incidence, hold well below the gap and above the vibrations, and the polarisability is by Clausius and Mossotti's relation. A single permittivity is a mean over directions, and the single index and the reflectance follow from the mean electronic permittivity. The principal indices are listed lowest first, and the birefringence is their spread.", "Tensors have x along a and y in the plane of a and b, and a Born tensor is that of the atom at its site's listed position, with a row for each direction of the field.", "The listed frequencies are harmonic, at Γ and transverse, with each degenerate set given once, and a negative one is imaginary. Stability away from Γ wasn't calculated.", "The remaining notes are on the crystal's structure and ground state.", "The gap in r²SCAN+rVV10 is typically 20 to 30% too narrow, by our tests."], "caution": "The crystal's structure or ground state is in some doubt; see the notes after the results.", "values": {"static_permittivity": null, "electronic_permittivity": 5.62, "ionic_permittivity": null, "refractive_index": 2.37, "principal_refractive_indices": [2.261, 2.349, 2.497], "birefringence": 0.236, "reflectance_below_the_gap": 0.165, "electronic_polarisability_Å3_per_formula_unit": 4.3, "static_permittivity_tensor": null, "electronic_permittivity_tensor": [[5.11, 0, 0], [0, 5.52, 0], [0, 0, 6.23]], "born_charges_e": [{"site": "Ge", "mean": 2.83, "tensor": [[2.4, -0.29, 0], [0.11, 2.68, 0], [0, 0, 3.4]]}, {"site": "O", "mean": -2.83, "tensor": [[-2.4, 0.55, 0], [1.36, -2.68, 0], [0, 0, -3.4]]}], "infrared_active_frequencies_cm-1": [-260, 128, 253, 379, 433, 470, 565], "permittivity_that_each_adds": null, "other_optical_frequencies_cm-1": [-167, -64, 67, 163, 169, 186, 236, 275, 347, 369, 416, 436, 499, 569], "highest_polar_longitudinal_frequency_cm-1": 671}, "measured": ["Measured on GeO (amorphous): refractive index 1.78."], "structure": {"cell": {"a": 5.424, "b": 5.008, "c": 4.371}, "sites": [["Ge", "4d", 0.2164, 0.0269, 0.25], ["O", "4d", 0.1161, 0.3957, 0.25]], "relaxed_in": "r²SCAN+rVV10", "starting_structure": "a guess, made by putting other elements into another crystal's structure, and relaxing or resizing it with learned potentials"}, "ground_state": {"method": "r²SCAN+rVV10", "program": "dft", "energy_above_hull_meV_per_atom": 278, "magnetic_order": "none"}, "notes_on_the_results": {"notes": ["Light that passes straight through the layers has indices of 2.349 and 2.497, which differ by 0.148.", "The static permittivity is too unsure to count as a result. A vibration at Γ is imaginary, at 260i cm⁻¹, so in r²SCAN+rVV10 the crystal would distort, unless zero-point motion or heat holds it. The ions' response holds only at a minimum. Moving the atoms along the vibration at 260i cm⁻¹ would lower the space group to Pca2_1. From the electrons and the real vibrations alone, the static permittivity would be 7.79 along a, 12.0 along b and 6.23 along c, with a mean of 8.68. That leaves out a polar vibration that came out imaginary or at zero, so a real crystal's value may be far higher for a field along that vibration's dipole.", "The lowest optical vibration's kinetic energy is 82% O and 18% Ge, and the highest one's 93% O.", "The structure's symmetry forbids piezoelectricity.", "The remaining notes are on the crystal's structure and ground state.", "Another structure of this formula, one built by analogy with a form of PbO, in space group Pca2_1, lies 108 meV per atom below the crystal."]}, "run_times": {"this_property": ["r²SCAN+rVV10 finite-difference Γ-point phonons with their ground state (8 atoms, 72 k-points): 25 s on 16 vCPUs (Intel Xeon).", "r²SCAN DFPT permittivity and Born charges with their ground state (8 atoms, 72 k-points, further k-points of its own for the field's response): 20 s on 4 vCPUs (AMD EPYC).", "Together these used 8.0 vCPU-minutes."]}}